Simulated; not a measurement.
{"formula": "ScV4Al8", "space_group": "I4/mmm", "property": "magnetic ground state among collinear orders", "method": {"name": "r²SCAN", "program": "dft", "known_error": "On metals of V to Ni other than oxides and halides in our tests, it told rightly whether a magnet has a net moment or is an antiferromagnet in 82 of 96, made strong magnets' net moments 14% too large on average, and gave moments to 13 of 22 that have no magnetic order. Its competing phases and elements may have used any of our builds. Put on one zero, their energies agreed within 0.13 meV per atom in nine of ten, but about one magnetic run in fifty ended in another state."}, "notes": ["The moments are spins alone, and a site's is that within a sphere whose radius is about 0.4 of its atom's shortest bond.", "Plain r²SCAN's moments in the antiferromagnetic metals that we tested were about right where the measured ones are large, but 1 to 2 μB too high where those are about 2 μB or less. Plain r²SCAN also gives moments, small or large, to many metals that have no magnetic order."], "caution": "Some of these results are doubtful; see the notes after them.", "values": {"magnetic_order": "antiferromagnetic", "kind_of_order_is_decided_in_this_method": true, "net_moment_μB_per_formula_unit": 0.0, "site_moments_μB": {"V": [1.78, -1.78]}, "list_of_orders": [{"order": "the ground state's order (spins opposed in all of the V–V pairs at 2.66 Å and none at 4.48 Å)", "energy_meV_per_magnetic_atom": -223}, {"order": "spins opposed in all of the V–V pairs at 2.66 Å and half at 4.48 Å", "energy_meV_per_magnetic_atom": -84}, {"order": "spins opposed in none of the V–V pairs at 2.66 Å and all at 4.48 Å (0.4 μB on V)", "energy_meV_per_magnetic_atom": -2.4}, {"order": "no moments", "energy_meV_per_magnetic_atom": 0}]}, "structure": {"cell": {"a": 8.965, "c": 5.329}, "sites": [["Sc", "2a", 0, 0, 0], ["V", "8f", 0.25, 0.25, 0.25], ["Al", "8i", 0.3247, 0, 0], ["Al", "8j", 0.2753, 0.5, 0]], "relaxed_in": "r²SCAN", "starting_structure": "a guess, made by putting other elements into another crystal's structure, and relaxing or resizing it with learned potentials"}, "ground_state": {"method": "r²SCAN", "program": "dft", "energy_above_hull_meV_per_atom": 62}, "notes_on_the_results": {"notes": ["By their coarse meshes of k-points, the list's energies can be several meV off.", "Spins are opposed in all of the V–V pairs at 2.66 Å. The spins form alternating (001) layers, 2.7 Å apart. Only some starts reach its moments, and DFT often gives such a metal moments that the real one lacks, so this one's may not be real.", "This is the lowest state found from 17 collinear starts. The list's distances and energies, per V, are from rougher runs with fewer k-points, on one structure close to the final one. With the two compared states relaxed and with the full k-points, this state lies 198 meV per V below the state without moments."]}}